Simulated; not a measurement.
{"formula": "Gd2Bi2O7", "space_group": "Fd-3m", "property": "plasma frequency and Fermi velocity", "method": {"name": "r²SCAN", "program": "The DFT code and BoltzTraP2 26.3.1", "known_error": "In our tests on 28 metals, its plasma frequencies missed the measured ones by 13% in the median and were mostly too high, most of all in the magnets Fe and FeSn, at 1.7 and 2.6 times the measured."}, "notes": ["BoltzTraP2 interpolated the bands from 35 irreducible k-points. The sums over the Fermi surface are at 300 K, without spin–orbit coupling. The plasma frequency is Drude's, unscreened. All electrons are taken to have one mean free path λ, which isn't calculated. Correlations that make electrons heavier are left out.", "These are the figures of the magnetic order that is given, and can change much with that order.", "The remaining notes are on the crystal's structure and ground state.", "Without a U, r²SCAN can turn an insulating oxide or halide with moments into a metal.", "r²SCAN can choose the wrong magnetic order in a metal."], "caution": "The crystal's structure or ground state is in some doubt; see the notes after the results.", "values": {"plasma_frequency_eV": 1.41, "rms_fermi_velocity_1e5_m_per_s": 1.45, "resistivity_times_mean_free_path_1e-16_ohm_m2": 38.6, "spin_polarisation_of_current_percent": -22}, "structure": {"origin_choice": 2, "cell": {"a": 10.904}, "sites": [["Gd", "16c", 0, 0, 0], ["Bi", "16d", 0.5, 0.5, 0.5], ["O", "8a", 0.125, 0.125, 0.125], ["O", "48f", 0.4009, 0.125, 0.125]], "relaxed_in": "r²SCAN", "starting_structure": "a guess, made by putting other elements into another crystal's structure, and relaxing or resizing it with learned potentials"}, "ground_state": {"method": "r²SCAN", "program": "dft", "energy_above_hull_meV_per_atom": 117, "magnetic_order": "ferromagnetic", "kind_of_order_is_decided_in_this_method": false}, "notes_on_the_results": {"notes": ["The mean plasma frequency is 0.88 eV for the majority spin and 1.11 eV for the minority spin, which add in squares. In these sums the two spins have 0.13 and 0.40 states per eV and atom, with root-mean-square velocities of 1.82 and 1.31 × 10⁵ m/s. With one relaxation time, the current's spin polarisation is 22%, in favour of the minority spin.", "The remaining notes are on the crystal's structure and ground state.", "The magnetic order is undecided, since the lowest states are too close to rank with confidence."]}, "run_times": {"this_property": ["r²SCAN single point with band energies, 4 runs (22 atoms, 432 k-points, spin-polarised): from 20 s (bands at 16 k-points) to 49 s (bands at 160 k-points) on 16 vCPUs (AMD EPYC), summing to 2.4 min.", "BoltzTraP2, band interpolation and Boltzmann transport, 2 runs (22 atoms, 8 bands): 4 s (35 irreducible k-points) and 5 s (16 irreducible k-points) on 4 vCPUs (AMD EPYC).", "Together these used 39 vCPU-minutes."]}}